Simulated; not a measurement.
{"material": "Ibam Ba₂ZnAs₂(010) on P2/c ScNbO₄(11-1)", "family": "junctions of semiconductors and insulators", "design": {"substrate": "ScNbO4", "film": "Ba2ZnAs2", "fit": 1}, "method": "One abrupt interface between two stoichiometric slabs in vacuum, at 0 K, with the film strained to the substrate. Indices are on the axes of each space group's standard setting. Each crystal was relaxed beforehand in r²SCAN+rVV10 in VASP. The learned potential PET-MAD ranked its faces and endings, and with D3 chose the arrangement, and but for magnetic metals and some other magnets set the film's thinning and inner displacements and each slab's far face, which DFT holds as they are. r²SCAN+rVV10 in our DFT code (PAW, 480 eV, dipole correction) relaxed up to 6 Å on each side of the interface, and the same atoms of each slab alone, for up to three pairs of endings. The values are those of the pair with the highest work of separation less the cost of its two cuts, which is the potential's less what the bare slabs gain in DFT. Band edges are those of the unstrained bulk crystals in HSE06, plus any spin–orbit shift from r²SCAN in VASP, lined up by the atoms' potentials in each slab's middle, and followed to the interface along any field there.", "check_against_measurements": {"summary": "The valence offsets were compared with published measurements on 103 pairs, whatever face was measured, and the conduction offsets on 40, many of them derived from measured gaps. They were 0.91 and 0.93 eV off (root mean square). Half of the valence offsets were within 0.38 eV, but 19 missed by over 1 eV, and the worst by 3.9 eV. Sorted afterwards, those with a face that is said to be made neutral by a partly filled plane, or with a warning of a field, did no better than predicting no change, and those with a gap of over 6 eV were about 1.2 eV off. The work and the dipole are unchecked. About a fifth of the library was added after this comparison: most of its magnets, ordered alloys and semimetals, every crystal of over 24 atoms, and those with Pr, Nd or a noble gas.", "properties": {"valence offset": {"bar": "missed, with a mean error in a change of 0.92 eV, against a bar of 0.35 and 1.76 for predicting no change", "least_change_taken_as_resolved": "0.95 eV"}, "conduction offset": {"bar": "missed, with a mean error in a change of 0.70 eV, against a bar of 0.35 and 1.42 for predicting no change", "least_change_taken_as_resolved": "0.95 eV"}}}, "known_limit": "Our DFT code often warns that a k-mesh, which is shifted off Γ, lacks the crystal's symmetry. For 107 bulk crystals with that warning, the HSE06 gaps were within 0.1 eV of VASP's. Its effect on the slabs is untested.", "warnings": ["Nothing tests how far the two crystals would react in time, or whether this interface could be grown. Other faces, endings or oxygen contents can give very different values."], "caution": "Some of these results are doubtful; see the notes after them.", "substrate": {"formula": "ScNbO4", "space_group": "P2/c", "lattice_lengths_A": [4.818, 5.673, 5.089], "face": "(11-1)", "cells_in_the_ending": 1, "outer_planes_before_relaxing": "O₂, O at 0.4 Å, ScNbO₂ at 1.1 Å, ScNb at 1.4 Å", "on_the_relaxed_bare_face": "each element's outermost atom lies at a depth of 0.0 Å for O, 0.9 Å for Sc and 1.0 Å for Nb", "hse06_gap_eV": 5.14, "r2scan_rvv10_gap_without_spin_orbit_coupling_eV": 4.0, "spin_orbit_coupling_included": true, "bare_ionisation_energy_eV": 8.43, "bare_electron_affinity_eV": 3.3}, "film": {"formula": "Ba2ZnAs2", "space_group": "Ibam", "lattice_lengths_A": [6.881, 13.437, 6.543], "face": "(010)", "cells_in_the_ending": 1, "outer_planes_before_relaxing": "Ba₂, As₂ at 0.4 Å, Zn₂ at 1.9 Å", "on_the_relaxed_bare_face": "each element's outermost atom lies at a depth of 0.0 Å for Ba, 0.4 Å for As and 1.8 Å for Zn", "note": "The lattice lengths are the unstrained crystal's, and the bare levels the strained film's.", "hse06_gap_eV": 1.12, "r2scan_rvv10_gap_without_spin_orbit_coupling_eV": 0.87, "spin_orbit_coupling_included": true, "bare_ionisation_energy_eV": 3.04, "bare_electron_affinity_eV": 1.92}, "fit": "2 cells of Ba₂ZnAs₂(010) on 2 of ScNbO₄(11-1), with [100] along [101], in 92.7 Å² and 248 atoms; the film is strained by +3.1% and −0.1% in the plane and −0.7% along its normal", "values": {"valence_offset_eV": 3.85, "conduction_offset_eV": -0.17, "work_of_separation_J_per_m2": 0.74, "shortest_distance_across_A": 2.62, "interface_dipole_eV": -1.54, "alignment": "straddling (type I), with the lower conduction edge in Ba₂ZnAs₂ and the higher valence edge in Ba₂ZnAs₂"}, "standard_errors": {}, "definitions": {"valence_offset_eV": "The film's valence edge less the substrate's.", "conduction_offset_eV": "The film's conduction edge less the substrate's.", "work_of_separation_J_per_m2": "The energy to part the interface into two relaxed slabs, with the film still strained.", "shortest_distance_across_A": "The shortest distance between an atom of the substrate and one of the film.", "interface_dipole_eV": "How far joining raises the film's levels against the substrate's, from where a common vacuum level puts them."}, "search": ["the learned potential PET-MAD, with D3's dispersion, relaxed 32 placings, and has a work of separation of 0.77 J/m² for this one", "ScNbO₄ ends, before relaxing and in one cell of its face, in O₂, O at 0.4 Å, ScNbO₂ at 1.1 Å, ScNb at 1.4 Å", "Ba₂ZnAs₂ ends, before relaxing and in one cell of its face, in Ba₂, As₂ at 0.4 Å, Zn₂ at 1.9 Å"], "other_endings": [], "bonding": "shortest distance across 2.62 Å (Ba–O, the film's atom first); contacts within 1.17 times their covalent radii and 0.7 Å of both atoms' shortest: Ba–O 10.8 per nm² at 2.62–3.19 Å, As–Nb 1.1 per nm² at 2.74 Å, As–Sc 2.2 per nm² at 2.83–3.29 Å, Ba–Nb 1.1 per nm² at 3.33 Å", "structure": {"cell_A": [[6.937, 0.0, 0.0], [-0.387, 13.366, 0.0], [0.0, 0.0, 60.48]], "symbols": "O O O Sc Nb O O Nb Sc O O O O O O Sc Nb O O Nb Sc O O O O O O Sc Nb O O Nb Sc O O O O O O Sc Nb O O Nb Sc O O O O O O Sc Nb O O Nb Sc O O O O O O Sc Nb O O Nb Sc O O O O O O Sc Nb O O Nb Sc O O O O O O Sc Nb O O Nb Sc O O O O O O Sc Nb O O Nb Sc O O O O O O Sc Nb O O Nb Sc O O O O O O Sc Nb O O Nb Sc O O O O O O Sc Nb O O Nb Sc O O O O O O Sc Nb O O Nb Sc O O O O O O Sc Nb O O Nb Sc O O O Ba Ba As As Zn Zn As As Ba Ba Ba Ba As As Zn Zn As As Ba Ba Ba Ba As As Zn Zn As As Ba Ba Ba Ba As As Zn Zn As As Ba Ba Ba Ba As As Zn Zn As As Ba Ba Ba Ba As As Zn Zn As As Ba Ba Ba Ba As As Zn Zn As As Ba Ba Ba Ba As As Zn Zn As As Ba Ba", "substrate_atoms": 168, "positions_from_the_learned_potential_A": [[3.68, 4.52, 7.39], [6.36, 4.61, 7.49], [5.08, 13.32, 7.61], [-0.12, 6.51, 8.25], [5.2, 3.46, 8.36], [1.51, 0.43, 8.16], [3.75, 2.01, 8.27], [3.24, 5.96, 8.47], [1.8, 2.49, 8.73], [6.64, 2.4, 9.11], [1.89, 4.45, 9.39], [4.72, 4.61, 9.73], [0.07, 6.41, 10.26], [2.86, 6.53, 10.42], [1.93, 1.85, 10.66], [6.8, 1.72, 11.17], [1.55, 5.07, 11.2], [4.78, 2.27, 11.32], [0.09, 3.9, 11.51], [3.38, 1.08, 11.65], [5.02, 4.44, 11.72], [2.96, 4.3, 12.17], [5.19, 6.35, 12.4], [1.07, 6.45, 12.58], [0.09, 1.6, 13.27], [2.9, 1.71, 13.45], [5.16, 3.75, 13.69], [3.13, 3.61, 14.22], [1.5, 0.27, 14.23], [1.1, 4.15, 14.33], [3.33, 5.77, 14.51], [6.6, 2.97, 14.62], [1.3, 6.31, 14.63], [6.21, 6.17, 15.15], [5.2, 1.52, 15.4], [1.07, 1.64, 15.58], [3.36, 3.47, 16.27], [6.18, 3.58, 16.45], [1.5, 5.62, 16.69], [6.41, 5.48, 17.22], [4.77, 2.13, 17.22], [4.38, 6.01, 17.33], [3.33, 0.96, 17.51], [2.94, 4.84, 17.62], [1.3, 1.49, 17.62], [6.21, 1.36, 18.15], [1.53, 3.39, 18.4], [4.35, 3.5, 18.58], [6.64, 5.34, 19.27], [2.52, 5.45, 19.45], [1.5, 0.8, 19.69], [6.41, 0.67, 20.22], [1.11, 4.0, 20.22], [4.38, 1.2, 20.33], [6.61, 2.83, 20.51], [2.94, 0.02, 20.62], [4.58, 3.36, 20.62], [2.55, 3.22, 21.15], [4.81, 5.26, 21.4], [0.69, 5.37, 21.58], [6.61, 0.49, 22.29], [2.52, 0.59, 22.49], [4.78, 2.68, 22.71], [2.76, 2.49, 23.27], [4.36, 5.93, 23.22], [0.73, 3.07, 23.37], [3.0, 4.67, 23.55], [6.2, 1.91, 23.63], [1.02, 5.21, 23.58], [5.89, 5.11, 24.09], [4.71, 0.49, 24.37], [0.69, 0.57, 24.52], [3.01, 2.45, 25.34], [5.87, 2.46, 25.49], [1.17, 4.52, 25.86], [6.01, 4.48, 25.93], [4.24, 0.98, 26.26], [4.16, 4.85, 26.79], [6.32, 6.52, 26.62], [2.46, 3.61, 26.92], [0.64, 0.51, 26.47], [5.7, 0.23, 27.08], [1.19, 2.21, 27.44], [3.96, 2.26, 27.67], [0.01, 11.2, 7.39], [2.7, 11.29, 7.49], [1.8, 6.64, 7.61], [3.16, 13.19, 8.25], [1.53, 10.14, 8.36], [4.78, 7.12, 8.16], [0.09, 8.69, 8.27], [6.52, 12.64, 8.47], [5.08, 9.17, 8.73], [2.97, 9.08, 9.11], [5.16, 11.13, 9.39], [1.06, 11.29, 9.73], [3.35, 13.09, 10.26], [6.14, 13.22, 10.42], [5.2, 8.54, 10.66], [3.14, 8.4, 11.17], [4.83, 11.76, 11.2], [1.12, 8.96, 11.32], [3.37, 10.58, 11.51], [6.65, 7.77, 11.65], [1.36, 11.12, 11.72], [6.23, 10.98, 12.17], [1.53, 13.04, 12.4], [4.35, 13.13, 12.58], [3.36, 8.28, 13.27], [6.18, 8.4, 13.45], [1.5, 10.43, 13.69], [6.41, 10.3, 14.22], [4.77, 6.95, 14.23], [4.38, 10.83, 14.33], [-0.33, 12.46, 14.51], [2.94, 9.65, 14.62], [4.58, 12.99, 14.63], [2.55, 12.85, 15.15], [1.53, 8.21, 15.4], [4.35, 8.32, 15.58], [6.64, 10.15, 16.27], [2.52, 10.26, 16.45], [4.78, 12.3, 16.69], [2.75, 12.16, 17.22], [1.11, 8.82, 17.22], [0.72, 12.7, 17.33], [6.61, 7.64, 17.51], [6.22, 11.52, 17.62], [4.58, 8.18, 17.62], [2.55, 8.04, 18.15], [4.81, 10.07, 18.4], [0.69, 10.19, 18.58], [2.98, 12.02, 19.27], [5.79, 12.13, 19.45], [4.78, 7.48, 19.69], [2.75, 7.35, 20.22], [4.38, 10.69, 20.22], [0.72, 7.88, 20.33], [2.95, 9.51, 20.51], [6.22, 6.71, 20.62], [0.92, 10.04, 20.62], [5.82, 9.91, 21.15], [1.15, 11.94, 21.4], [3.96, 12.06, 21.58], [3.01, 7.2, 22.29], [5.8, 7.31, 22.46], [1.13, 9.38, 22.69], [5.98, 9.22, 23.05], [0.66, 12.52, 23.19], [3.99, 9.77, 23.35], [6.15, 11.37, 23.7], [2.55, 8.59, 23.63], [4.06, 11.97, 23.64], [2.03, 11.79, 24.27], [1.24, 7.1, 24.36], [4.0, 7.2, 24.67], [6.34, 8.92, 25.0], [2.15, 9.25, 25.42], [4.21, 11.34, 25.68], [2.2, 11.1, 26.36], [0.83, 7.73, 26.2], [0.14, 11.6, 26.62], [2.34, 13.22, 26.77], [5.73, 10.28, 26.11], [4.29, 7.06, 26.87], [2.27, 7.03, 27.13], [4.71, 9.24, 27.21], [0.39, 9.12, 27.39], [2.16, 10.38, 53.09], [5.42, 0.37, 53.09], [1.85, 0.39, 52.65], [5.93, 3.67, 52.65], [0.13, 12.06, 51.24], [0.42, 2.04, 51.17], [6.01, 0.33, 49.84], [1.57, 10.42, 49.84], [5.17, 3.71, 49.4], [2.61, 0.36, 49.4], [6.06, 0.37, 46.46], [1.53, 10.39, 46.46], [5.21, 3.75, 46.05], [2.57, 0.32, 46.05], [3.89, 2.04, 44.64], [3.6, 12.06, 44.58], [2.28, 10.35, 43.17], [5.31, 0.41, 43.17], [1.82, 0.36, 42.76], [5.96, 3.71, 42.76], [2.3, 10.39, 39.78], [5.29, 0.36, 39.78], [1.84, 0.4, 39.38], [5.94, 3.67, 39.38], [0.13, 12.06, 37.97], [0.42, 2.04, 37.91], [6.04, 0.32, 36.5], [1.55, 10.43, 36.49], [5.19, 3.7, 36.09], [2.59, 0.37, 36.09], [6.18, 13.24, 33.36], [1.75, 10.34, 33.1], [5.05, 4.12, 32.72], [2.81, 0.39, 32.89], [4.53, 1.9, 32.07], [3.79, 12.19, 31.36], [2.46, 10.73, 29.79], [5.74, 0.56, 30.41], [2.4, 0.85, 29.48], [5.59, 3.61, 29.29], [2.36, 3.7, 53.09], [5.23, 7.06, 53.09], [1.66, 7.08, 52.65], [5.73, 10.36, 52.65], [0.32, 5.38, 51.24], [0.23, 8.72, 51.17], [5.82, 7.01, 49.84], [1.77, 3.74, 49.84], [4.98, 10.39, 49.4], [2.41, 7.05, 49.4], [5.87, 7.05, 46.46], [1.72, 3.71, 46.46], [5.02, 10.43, 46.05], [2.38, 7.01, 46.05], [3.7, 8.72, 44.64], [3.79, 5.38, 44.58], [2.47, 3.66, 43.17], [5.11, 7.09, 43.17], [1.63, 7.05, 42.76], [5.77, 10.39, 42.76], [2.49, 3.71, 39.78], [5.1, 7.05, 39.78], [1.65, 7.09, 39.38], [5.75, 10.35, 39.38], [0.33, 5.38, 37.97], [0.23, 8.72, 37.91], [5.84, 7.01, 36.5], [1.74, 3.75, 36.49], [5.0, 10.39, 36.09], [2.4, 7.05, 36.09], [5.79, 7.16, 33.07], [1.63, 3.75, 32.86], [5.12, 10.35, 32.69], [2.31, 7.2, 32.69], [3.76, 8.85, 31.05], [3.61, 5.61, 31.06], [2.09, 4.21, 29.61], [4.96, 7.16, 29.72], [1.32, 7.4, 29.53], [5.96, 10.67, 29.42]], "relaxed_positions_A": [[3.68, 4.52, 7.39], [6.36, 4.61, 7.49], [5.08, 13.32, 7.61], [-0.12, 6.51, 8.25], [5.2, 3.46, 8.36], [1.51, 0.43, 8.16], [3.75, 2.01, 8.27], [3.24, 5.96, 8.47], [1.8, 2.49, 8.73], [6.64, 2.4, 9.11], [1.89, 4.45, 9.39], [4.72, 4.61, 9.73], [0.07, 6.41, 10.26], [2.86, 6.53, 10.42], [1.93, 1.85, 10.66], [6.8, 1.72, 11.17], [1.55, 5.07, 11.2], [4.78, 2.27, 11.32], [0.09, 3.9, 11.51], [3.38, 1.08, 11.65], [5.02, 4.44, 11.72], [2.96, 4.3, 12.17], [5.19, 6.35, 12.4], [1.07, 6.45, 12.58], [0.09, 1.6, 13.27], [2.9, 1.71, 13.45], [5.16, 3.75, 13.69], [3.13, 3.61, 14.22], [1.5, 0.27, 14.23], [1.1, 4.15, 14.33], [3.33, 5.77, 14.51], [6.6, 2.97, 14.62], [1.3, 6.31, 14.63], [6.21, 6.17, 15.15], [5.2, 1.52, 15.4], [1.07, 1.64, 15.58], [3.36, 3.47, 16.27], [6.18, 3.58, 16.45], [1.5, 5.62, 16.69], [6.41, 5.48, 17.22], [4.77, 2.13, 17.22], [4.38, 6.01, 17.33], [3.33, 0.96, 17.51], [2.94, 4.84, 17.62], [1.3, 1.49, 17.62], [6.21, 1.36, 18.15], [1.53, 3.39, 18.4], [4.35, 3.5, 18.58], [6.64, 5.34, 19.27], [2.52, 5.45, 19.45], [1.5, 0.8, 19.69], [6.41, 0.67, 20.22], [1.11, 4.0, 20.22], [4.38, 1.2, 20.33], [6.61, 2.83, 20.51], [2.94, 0.02, 20.62], [4.58, 3.36, 20.62], [2.55, 3.22, 21.15], [4.81, 5.26, 21.4], [0.69, 5.37, 21.58], [6.62, 0.49, 22.26], [2.51, 0.61, 22.46], [4.78, 2.69, 22.69], [2.77, 2.5, 23.3], [4.35, 5.94, 23.23], [0.73, 3.05, 23.36], [2.99, 4.68, 23.54], [6.19, 1.89, 23.63], [0.99, 5.19, 23.61], [5.87, 5.11, 24.11], [4.72, 0.48, 24.35], [0.68, 0.56, 24.53], [3.02, 2.45, 25.32], [5.83, 2.48, 25.47], [1.14, 4.51, 25.86], [5.97, 4.48, 25.97], [4.27, 1.0, 26.27], [4.13, 4.85, 26.81], [6.3, 6.52, 26.6], [2.44, 3.6, 26.95], [0.71, 0.43, 26.49], [5.73, 0.23, 27.05], [1.22, 2.17, 27.4], [3.97, 2.26, 27.66], [0.01, 11.2, 7.39], [2.7, 11.29, 7.49], [1.8, 6.64, 7.61], [3.16, 13.19, 8.25], [1.53, 10.14, 8.36], [4.78, 7.12, 8.16], [0.09, 8.69, 8.27], [6.52, 12.64, 8.47], [5.08, 9.17, 8.73], [2.97, 9.08, 9.11], [5.16, 11.13, 9.39], [1.06, 11.29, 9.73], [3.35, 13.09, 10.26], [6.14, 13.22, 10.42], [5.2, 8.54, 10.66], [3.14, 8.4, 11.17], [4.83, 11.76, 11.2], [1.12, 8.96, 11.32], [3.37, 10.58, 11.51], [6.65, 7.77, 11.65], [1.36, 11.12, 11.72], [6.23, 10.98, 12.17], [1.53, 13.04, 12.4], [4.35, 13.13, 12.58], [3.36, 8.28, 13.27], [6.18, 8.4, 13.45], [1.5, 10.43, 13.69], [6.41, 10.3, 14.22], [4.77, 6.95, 14.23], [4.38, 10.83, 14.33], [-0.33, 12.46, 14.51], [2.94, 9.65, 14.62], [4.58, 12.99, 14.63], [2.55, 12.85, 15.15], [1.53, 8.21, 15.4], [4.35, 8.32, 15.58], [6.64, 10.15, 16.27], [2.52, 10.26, 16.45], [4.78, 12.3, 16.69], [2.75, 12.16, 17.22], [1.11, 8.82, 17.22], [0.72, 12.7, 17.33], [6.61, 7.64, 17.51], [6.22, 11.52, 17.62], [4.58, 8.18, 17.62], [2.55, 8.04, 18.15], [4.81, 10.07, 18.4], [0.69, 10.19, 18.58], [2.98, 12.02, 19.27], [5.79, 12.13, 19.45], [4.78, 7.48, 19.69], [2.75, 7.35, 20.22], [4.38, 10.69, 20.22], [0.72, 7.88, 20.33], [2.95, 9.51, 20.51], [6.22, 6.71, 20.62], [0.92, 10.04, 20.62], [5.82, 9.91, 21.15], [1.15, 11.94, 21.4], [3.96, 12.06, 21.58], [3.02, 7.21, 22.26], [5.8, 7.32, 22.44], [1.13, 9.37, 22.67], [6.0, 9.22, 23.06], [0.68, 12.52, 23.21], [3.99, 9.76, 23.33], [6.17, 11.36, 23.69], [2.55, 8.58, 23.65], [4.09, 11.95, 23.66], [2.06, 11.8, 24.25], [1.24, 7.08, 24.35], [3.98, 7.21, 24.64], [6.33, 8.92, 25.01], [2.13, 9.26, 25.42], [4.24, 11.31, 25.69], [2.27, 11.06, 26.47], [0.81, 7.72, 26.19], [0.2, 11.59, 26.65], [2.39, 13.19, 26.76], [5.76, 10.26, 26.16], [4.29, 7.07, 26.97], [2.26, 7.05, 27.14], [4.67, 9.22, 27.22], [0.34, 9.1, 27.4], [2.17, 10.42, 53.13], [5.43, 0.41, 53.13], [1.86, 0.43, 52.69], [5.93, 3.71, 52.69], [0.14, 12.1, 51.28], [0.43, 2.07, 51.21], [6.02, 0.37, 49.88], [1.58, 10.46, 49.88], [5.18, 3.75, 49.44], [2.62, 0.4, 49.44], [6.07, 0.4, 46.5], [1.54, 10.43, 46.5], [5.22, 3.78, 46.09], [2.58, 0.36, 46.09], [3.9, 2.07, 44.68], [3.61, 12.1, 44.62], [2.28, 10.39, 43.21], [5.31, 0.44, 43.21], [1.83, 0.4, 42.8], [5.97, 3.75, 42.8], [2.31, 10.43, 39.82], [5.3, 0.4, 39.82], [1.85, 0.44, 39.41], [5.95, 3.7, 39.42], [0.14, 12.1, 38.01], [0.43, 2.07, 37.94], [6.04, 0.36, 36.53], [1.55, 10.47, 36.53], [5.2, 3.74, 36.13], [2.6, 0.41, 36.13], [6.14, 13.32, 33.38], [1.72, 10.37, 33.1], [5.07, 4.08, 32.72], [2.78, 0.38, 32.89], [4.47, 1.9, 32.02], [3.79, 12.19, 31.37], [2.44, 10.72, 29.74], [5.72, 0.56, 30.37], [2.39, 0.81, 29.49], [5.57, 3.64, 29.36], [2.36, 3.74, 53.13], [5.24, 7.09, 53.13], [1.67, 7.12, 52.69], [5.74, 10.4, 52.69], [0.33, 5.42, 51.28], [0.23, 8.76, 51.21], [5.82, 7.05, 49.88], [1.77, 3.78, 49.88], [4.98, 10.43, 49.44], [2.42, 7.09, 49.44], [5.87, 7.09, 46.5], [1.73, 3.74, 46.5], [5.03, 10.47, 46.09], [2.38, 7.05, 46.09], [3.71, 8.76, 44.68], [3.8, 5.42, 44.62], [2.48, 3.7, 43.21], [5.12, 7.13, 43.21], [1.63, 7.08, 42.8], [5.77, 10.43, 42.8], [2.5, 3.75, 39.82], [5.1, 7.09, 39.82], [1.66, 7.13, 39.41], [5.76, 10.39, 39.42], [0.33, 5.41, 38.01], [0.24, 8.76, 37.94], [5.85, 7.04, 36.53], [1.75, 3.79, 36.53], [5.01, 10.42, 36.13], [2.4, 7.09, 36.13], [5.75, 7.16, 33.11], [1.67, 3.78, 32.94], [5.13, 10.36, 32.68], [2.28, 7.2, 32.69], [3.72, 8.86, 31.08], [3.59, 5.61, 31.1], [2.08, 4.17, 29.6], [4.93, 7.16, 29.72], [1.29, 7.4, 29.55], [5.92, 10.69, 29.46]], "largest_force_eV_per_A": 0.033}, "notes_on_the_results": {"warnings": ["The crystals have begun to react or mix, and the values include that. These atoms have lost at least half of their shortest bonds to their own crystal, and are bonded to the other: 1 As of Ba₂ZnAs₂ (from Zn to Nb)."]}, "run_times": ["structure search with the learned potential PET-MAD and D3 (248 atoms): 521 s on 16 vCPUs (AMD EPYC).", "r²SCAN+rVV10 potentials and edges of a bulk crystal in our DFT code, 2 runs (10 to 12 atoms): 5 to 11 s each on 16 vCPUs (AMD EPYC).", "HSE06 band edges of a bulk crystal in our DFT code, 2 runs (10 to 12 atoms): 7 to 13 s each on 16 vCPUs (AMD EPYC).", "r²SCAN+rVV10 relaxation of a slab in our DFT code, 3 runs (80 to 248 atoms): 86 to 976 s each on 16 vCPUs (AMD EPYC).", "r²SCAN+rVV10 single point of a slab in our DFT code (248 atoms): 188 s on 60 vCPUs (AMD EPYC).", "r²SCAN+rVV10 single point of a slab in our DFT code, 2 runs (80 to 168 atoms): 49 to 251 s each on 16 vCPUs (AMD EPYC)."]}